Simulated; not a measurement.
{"material": "F-43m GaAs(110) on Fm-3m CeO₂(110)", "family": "junctions of semiconductors and insulators", "design": {"substrate": "CeO2", "film": "GaAs", "fit": 1}, "method": "One abrupt interface between two stoichiometric slabs in vacuum, at 0 K, with the film strained to the substrate. Indices are on the axes of each space group's standard setting. Each crystal was relaxed beforehand in r²SCAN+rVV10 in VASP. The learned potential PET-MAD ranked its faces and endings, and with D3 chose the arrangement, and but for magnetic metals and some other magnets set the film's thinning and inner displacements and each slab's far face, which DFT holds as they are. r²SCAN+rVV10 in our DFT code (PAW, 480 eV, dipole correction) relaxed up to 6 Å on each side of the interface, and the same atoms of each slab alone, for up to three pairs of endings. The values are those of the pair with the highest work of separation less the cost of its two cuts, which is the potential's less what the bare slabs gain in DFT. Band edges are those of the unstrained bulk crystals in HSE06, plus any spin–orbit shift from r²SCAN in VASP, lined up by the atoms' potentials in each slab's middle, and followed to the interface along any field there.", "check_against_measurements": {"summary": "The valence offsets were compared with published measurements on 103 pairs, whatever face was measured, and the conduction offsets on 40, many of them derived from measured gaps. They were 0.91 and 0.93 eV off (root mean square). Half of the valence offsets were within 0.38 eV, but 19 missed by over 1 eV, and the worst by 3.9 eV. Sorted afterwards, those with a face that is said to be made neutral by a partly filled plane, or with a warning of a field, did no better than predicting no change, and those with a gap of over 6 eV were about 1.2 eV off. The work and the dipole are unchecked. About a fifth of the library was added after this comparison: most of its magnets, ordered alloys and semimetals, every crystal of over 24 atoms, and those with Pr, Nd or a noble gas.", "properties": {"valence offset": {"bar": "missed, with a mean error in a change of 0.92 eV, against a bar of 0.35 and 1.76 for predicting no change", "least_change_taken_as_resolved": "0.95 eV"}, "conduction offset": {"bar": "missed, with a mean error in a change of 0.70 eV, against a bar of 0.35 and 1.42 for predicting no change", "least_change_taken_as_resolved": "0.95 eV"}}}, "known_limit": "Our DFT code often warns that a k-mesh, which is shifted off Γ, lacks the crystal's symmetry. For 107 bulk crystals with that warning, the HSE06 gaps were within 0.1 eV of VASP's. Its effect on the slabs is untested.", "warnings": ["Nothing tests how far the two crystals would react in time, or whether this interface could be grown. Other faces, endings or oxygen contents can give very different values."], "substrate": {"formula": "CeO2", "space_group": "Fm-3m", "lattice_lengths_A": [5.422, 5.422, 5.422], "face": "(110)", "cells_in_the_ending": 1, "outer_planes_before_relaxing": "CeO₂, CeO₂ at 1.9 Å", "on_the_relaxed_bare_face": "each element's outermost atom lies at a depth of 0.0 Å for O and 0.1 Å for Ce", "hse06_gap_eV": 3.48, "r2scan_rvv10_gap_without_spin_orbit_coupling_eV": 2.23, "spin_orbit_coupling_included": true, "bare_ionisation_energy_eV": 6.04, "bare_electron_affinity_eV": 2.57}, "film": {"formula": "GaAs", "space_group": "F-43m", "lattice_lengths_A": [5.65, 5.65, 5.65], "face": "(110)", "cells_in_the_ending": 1, "outer_planes_before_relaxing": "GaAs, GaAs at 2.0 Å", "on_the_relaxed_bare_face": "each element's outermost atom lies at a depth of 0.0 Å for As and 0.7 Å for Ga", "note": "The lattice lengths are the unstrained crystal's, and the bare levels the strained film's.", "hse06_gap_eV": 1.31, "r2scan_rvv10_gap_without_spin_orbit_coupling_eV": 1.02, "spin_orbit_coupling_included": true, "bare_ionisation_energy_eV": 5.08, "bare_electron_affinity_eV": 3.77}, "fit": "1 cell of GaAs(110) on 1 of CeO₂(110), with [1-10] along [1-10], in 20.8 Å² and 54 atoms; the film is strained by −4.0% and −4.0% in the plane and +2.6% along its normal", "values": {"valence_offset_eV": 2.59, "conduction_offset_eV": 0.41, "work_of_separation_J_per_m2": 1.31, "shortest_distance_across_A": 1.89, "interface_dipole_eV": 1.62, "alignment": "staggered (type II), with the lower conduction edge in CeO₂ and the higher valence edge in GaAs"}, "standard_errors": {}, "definitions": {"valence_offset_eV": "The film's valence edge less the substrate's.", "conduction_offset_eV": "The film's conduction edge less the substrate's.", "work_of_separation_J_per_m2": "The energy to part the interface into two relaxed slabs, with the film still strained.", "shortest_distance_across_A": "The shortest distance between an atom of the substrate and one of the film.", "interface_dipole_eV": "How far joining raises the film's levels against the substrate's, from where a common vacuum level puts them."}, "search": ["the learned potential PET-MAD, with D3's dispersion, relaxed 32 placings, and has a work of separation of 1.50 J/m² for this one", "CeO₂ ends, before relaxing and in one cell of its face, in CeO₂, CeO₂ at 1.9 Å", "GaAs ends, before relaxing and in one cell of its face, in GaAs, GaAs at 2.0 Å"], "other_endings": [], "bonding": "shortest distance across 1.89 Å (Ga–O, the film's atom first); contacts within 1.17 times their covalent radii and 0.7 Å of both atoms' shortest: Ga–O 4.8 per nm² at 1.89 Å, As–Ce 4.8 per nm² at 2.99 Å", "structure": {"cell_A": [[3.834, 0.0, 0.0], [0.0, 5.422, 0.0], [0.0, 0.0, 56.0]], "symbols": "Ce O O Ce O O Ce O O Ce O O Ce O O Ce O O Ce O O Ce O O Ce O O Ce O O Ga As Ga As Ga As Ga As Ga As Ga As Ga As Ga As Ga As Ga As Ga As Ga As", "substrate_atoms": 30, "positions_from_the_learned_potential_A": [[1.92, 2.71, 6.96], [3.83, 3.99, 6.84], [0.0, 1.42, 6.84], [0.0, 5.42, 8.6], [1.92, 1.36, 8.71], [1.92, 4.06, 8.71], [1.92, 2.71, 10.67], [3.83, 4.06, 10.63], [0.0, 1.35, 10.63], [3.83, 0.0, 12.54], [1.92, 1.36, 12.54], [1.92, 4.07, 12.54], [1.92, 2.71, 14.45], [3.83, 4.07, 14.45], [0.0, 1.36, 14.45], [0.0, 0.0, 16.37], [1.92, 1.36, 16.37], [1.92, 4.07, 16.37], [1.92, 2.71, 18.29], [0.0, 4.07, 18.29], [3.83, 1.36, 18.29], [0.0, 5.42, 20.17], [1.92, 1.35, 20.24], [1.92, 4.07, 20.2], [1.92, 2.74, 22.12], [0.0, 4.03, 22.05], [0.0, 1.31, 22.31], [0.0, 5.3, 23.99], [1.92, 1.13, 24.68], [1.92, 4.07, 23.82], [3.83, 5.08, 48.46], [1.91, 0.87, 49.16], [1.92, 1.93, 46.93], [0.0, 3.36, 46.79], [0.0, 4.68, 44.75], [1.92, 0.68, 44.81], [1.92, 1.95, 42.73], [0.0, 3.36, 42.73], [0.0, 4.66, 40.68], [1.92, 0.65, 40.68], [1.92, 1.95, 38.64], [0.0, 3.36, 38.64], [0.0, 4.66, 36.59], [1.92, 0.65, 36.59], [1.92, 1.95, 34.54], [0.0, 3.36, 34.54], [0.0, 4.66, 32.49], [1.92, 0.65, 32.49], [1.92, 1.94, 30.4], [0.0, 3.35, 30.48], [0.0, 4.65, 28.44], [1.92, 0.66, 28.36], [1.92, 2.08, 26.29], [0.01, 3.47, 26.38]], "relaxed_positions_A": [[1.92, 2.71, 6.96], [3.83, 3.99, 6.84], [0.0, 1.42, 6.84], [0.0, 5.42, 8.6], [1.92, 1.36, 8.71], [1.92, 4.06, 8.71], [1.92, 2.71, 10.67], [3.83, 4.06, 10.63], [0.0, 1.35, 10.63], [3.83, 0.0, 12.54], [1.92, 1.36, 12.54], [1.92, 4.07, 12.54], [1.92, 2.71, 14.45], [3.83, 4.07, 14.45], [0.0, 1.36, 14.45], [0.0, 0.0, 16.37], [1.92, 1.36, 16.37], [1.92, 4.07, 16.37], [1.92, 2.71, 18.29], [0.0, 4.07, 18.29], [3.83, 1.36, 18.29], [0.0, 5.41, 20.19], [1.92, 1.35, 20.24], [1.92, 4.07, 20.19], [1.92, 2.72, 22.13], [0.0, 4.02, 22.04], [0.0, 1.31, 22.27], [0.0, 5.3, 23.99], [1.92, 1.17, 24.58], [1.92, 4.09, 23.81], [3.83, 5.11, 48.44], [1.91, 0.9, 49.15], [1.92, 1.96, 46.92], [0.0, 3.39, 46.78], [0.0, 4.71, 44.74], [1.92, 0.71, 44.79], [1.92, 1.98, 42.72], [0.0, 3.39, 42.72], [0.0, 4.69, 40.67], [1.92, 0.68, 40.67], [1.92, 1.98, 38.62], [0.0, 3.39, 38.62], [0.0, 4.69, 36.57], [1.92, 0.68, 36.57], [1.92, 1.98, 34.52], [0.0, 3.39, 34.52], [0.0, 4.69, 32.48], [1.92, 0.68, 32.48], [1.92, 1.95, 30.38], [0.0, 3.38, 30.46], [0.0, 4.67, 28.42], [1.92, 0.69, 28.32], [1.92, 2.08, 26.25], [0.0, 3.48, 26.35]], "largest_force_eV_per_A": 0.02}, "run_times": ["structure search with the learned potential PET-MAD and D3 (54 atoms): 115 s on 16 vCPUs (Intel Xeon).", "r²SCAN+rVV10 potentials and edges of a bulk crystal in our DFT code (3 atoms): 14 s on 16 vCPUs (AMD EPYC).", "HSE06 band edges of a bulk crystal in our DFT code (3 atoms): 74 s on 16 vCPUs (AMD EPYC).", "r²SCAN+rVV10 potentials and edges of a bulk crystal in our DFT code (2 atoms): 9 s on 16 vCPUs (Intel Xeon).", "HSE06 band edges of a bulk crystal in our DFT code (2 atoms): 11 s on 16 vCPUs (Intel Xeon).", "r²SCAN+rVV10 relaxation of a slab in our DFT code, 2 runs (30 to 54 atoms): 128 to 789 s each on 16 vCPUs (AMD EPYC).", "r²SCAN+rVV10 single point of a slab in our DFT code, 2 runs (30 to 54 atoms): 54 to 403 s each on 16 vCPUs (AMD EPYC).", "r²SCAN+rVV10 relaxation of a slab in our DFT code (24 atoms): 59 s on 16 vCPUs (Intel Xeon).", "r²SCAN+rVV10 single point of a slab in our DFT code (24 atoms): 16 s on 16 vCPUs (AMD EPYC)."]}